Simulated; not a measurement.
{"formula": "Ba3SiN3H", "space_group": "Cmce", "property": "band gap", "method": {"name": "HSE06, without phonons or spin–orbit coupling, but for the values that name the coupling", "program": "dft", "known_error": "In our tests on 150 semiconductors to which it gave 1 to 4 eV, HSE06 missed the measured gap by 0.3 eV on average, and was up to about 1 eV too narrow in ionic ones."}, "notes": ["HSE06's band edges were sought on its k-mesh, at points where the ground state's bands lie at or near their edges, and where its own levels pointed to a narrower gap. So a place that symmetry doesn't fix is usually taken from those bands, and is only rough.", "Coordinates of k are in the reciprocal axes of the conventional cell."], "structure": {"cell": {"a": 5.649, "b": 11.815, "c": 18.027}, "sites": [["Ba", "8f", 0, 0.0621, 0.136], ["Ba", "8f", 0, 0.14, 0.5247], ["Ba", "8f", 0, 0.2466, 0.8179], ["Si", "8f", 0, 0.0629, 0.6932], ["N", "8e", 0.25, 0.4639, 0.25], ["N", "8f", 0, 0.0272, 0.3844], ["N", "8f", 0, 0.2082, 0.6663], ["H", "8f", 0, 0.1361, 0.9701]], "relaxed_in": "r²SCAN", "starting_structure": "a guess, made by putting other elements into another crystal's structure, and relaxing or resizing it with learned potentials"}, "values": {"band_gap_eV": 2.3, "gap_type": "indirect", "valence_top_at": "near k = (0, 0.5, 0)", "conduction_bottom_at": "near k = (0.33, 1, 0)", "least_direct_gap_eV": 2.35, "least_direct_gap_at": "zone-boundary point k = (0, 1, 0)", "band_gap_with_spin_orbit_eV": 2.3}, "ground_state": {"method": "r²SCAN", "program": "dft", "energy_above_hull_meV_per_atom": 0, "band_gap_eV": 1.7, "magnetic_order": "none"}, "notes_on_the_results": {"notes": ["Spin–orbit coupling doesn't change the gap in r²SCAN on this structure, and so is taken not to change HSE06's."]}, "run_times": {"this_property": ["HSE06 single point with band energies (32 atoms, 24 k-points, bands at 5 k-points): 38 s on 32 vCPUs (Intel Xeon).", "r²SCAN+SOC single point with band energies (32 atoms, 16 k-points, with a search for the band edges over many further k-points): 23 s on 16 vCPUs (AMD EPYC).", "Together these used 26 vCPU-minutes.", "Of these, the runs added for a study of the band edges with spin–orbit coupling (methods run: r²SCAN+SOC) used 6.1 vCPU-minutes.", "A calculation may also rest on runs that weren't added for it."]}}